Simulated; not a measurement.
{"material": "amorphous Si₅₂Mg₄₈ oxide", "family": "silicate, aluminate and oxynitride glasses", "design": {"Al": 0, "Mg": 48, "Sr": 0, "La": 0, "Y": 0, "Sc": 0, "Ta": 0, "Ti": 0, "nitrogen": 0}, "nominal_atomic_percent": {"Si": 20.64, "Mg": 19.05, "O": 60.32}, "method": "One small cell of this glass, which a learned potential quenched from the melt. r²SCAN in the DFT code relaxed the atoms without spin, in a cell whose volume the potential had set, and HSE06 was run on the result. A gap lies between a cell's highest filled and lowest empty levels at Γ, so tail and defect states count. The formation energy is from the elements' crystals and O₂ and N₂ molecules, with no correction. The quench is many orders of magnitude faster than any real melt's, and the glass has no hydrogen or pores, so a deposited film may be denser or lighter. This composition may crystallise or unmix when it is really melted.", "check_against_measurements": "None of these values has been checked against measurements.", "atoms_in_the_cell": {"Mg": 15, "O": 47, "Si": 16}, "shows_crystalline_order": false, "formation_energy_ev_per_atom": -2.934, "r2scan_gap_ev": 4.578, "hse06_gap_ev": 5.689, "relaxation": {"converged": true, "steps": 5, "energy_change_ev": -0.057, "largest_force_left_ev_per_angstrom": 0.018}, "structure_from_the_learned_potential": {"cubic_cell_side_angstrom": 10.011, "positions_angstrom": {"Mg": [[5.696, 2.265, 3.147], [4.711, 4.194, 8.995], [0.972, 4.656, 8.452], [0.787, 5.036, 2.105], [7.465, 9.361, 1.417], [5.956, 2.954, 6.231], [0.056, 1.659, 0.92], [7.241, 8.007, 4.85], [2.248, 7.698, 7.838], [0.526, 6.149, 5.561], [7.436, 2.834, 8.769], [2.555, 1.73, 8.365], [5.095, 9.247, 6.654], [4.367, 6.217, 1.496], [7.132, 5.098, 3.604]], "O": [[7.15, 6.787, 7.845], [6.556, 3.668, 2.085], [1.155, 0.74, 9.366], [3.109, 9.78, 4.669], [7.129, 1.646, 7.276], [9.842, 3.338, 4.958], [8.249, 8.365, 3.133], [4.281, 0.359, 9.831], [6.125, 0.824, 1.702], [7.133, 4.25, 7.4], [9.29, 0.082, 7.59], [4.066, 8.392, 8.128], [4.028, 2.315, 1.672], [8.731, 2.159, 2.756], [1.982, 4.615, 5.567], [7.097, 9.259, 6.34], [5.68, 2.572, 9.586], [3.681, 7.854, 0.714], [8.926, 0.008, 0.282], [1.665, 7.815, 5.952], [1.307, 2.96, 1.659], [8.671, 1.021, 5.197], [8.621, 2.961, 0.289], [0.508, 5.643, 0.057], [2.113, 2.059, 5.076], [4.251, 3.824, 7.075], [0.406, 8.139, 8.955], [2.557, 5.752, 7.767], [5.299, 8.163, 4.994], [6.125, 8.409, 9.82], [3.702, 0.853, 6.941], [8.81, 4.758, 2.382], [9.509, 5.554, 7.161], [2.975, 4.863, 1.767], [5.656, 5.787, 9.865], [7.639, 6.087, 5.356], [0.232, 7.796, 1.481], [5.445, 6.219, 3.209], [0.226, 6.452, 3.685], [7.179, 3.171, 4.595], [0.847, 8.965, 3.692], [4.252, 5.882, 5.575], [4.795, 1.897, 4.815], [8.182, 7.024, 0.169], [2.93, 3.349, 9.558], [3.073, 7.378, 3.755], [1.146, 2.95, 7.387]], "Si": [[2.8, 3.361, 1.187], [9.817, 7.88, 3.044], [3.454, 1.189, 5.373], [3.312, 5.014, 6.528], [1.207, 3.153, 5.802], [2.146, 8.495, 4.546], [6.74, 6.902, 9.403], [9.824, 7.074, 0.118], [9.93, 9.77, 9.041], [4.455, 8.73, 9.67], [4.533, 6.917, 4.359], [7.877, 5.611, 6.917], [8.61, 2.42, 4.394], [5.094, 1.518, 0.644], [8.037, 0.5, 6.63], [8.119, 3.441, 1.761]]}}, "structure_relaxed_by_dft": {"cubic_cell_side_angstrom": 10.011, "positions_angstrom": {"Mg": [[5.679, 2.258, 3.143], [4.701, 4.206, 8.965], [0.998, 4.658, 8.453], [0.774, 5.04, 2.102], [7.438, 9.333, 1.388], [5.966, 2.953, 6.235], [0.045, 1.63, 0.965], [7.237, 8.003, 4.857], [2.275, 7.683, 7.835], [0.53, 6.158, 5.579], [7.434, 2.843, 8.772], [2.529, 1.749, 8.361], [5.111, 9.248, 6.652], [4.341, 6.216, 1.49], [7.141, 5.106, 3.589]], "O": [[7.135, 6.803, 7.837], [6.561, 3.666, 2.109], [1.153, 0.737, 9.38], [3.113, 9.786, 4.685], [7.127, 1.643, 7.283], [9.834, 3.349, 4.969], [8.251, 8.344, 3.122], [4.296, 0.34, 9.838], [6.142, 0.841, 1.681], [7.126, 4.265, 7.401], [9.294, 0.091, 7.609], [4.094, 8.387, 8.125], [4.027, 2.315, 1.658], [8.732, 2.151, 2.77], [1.971, 4.635, 5.564], [7.115, 9.249, 6.349], [5.663, 2.579, 9.568], [3.662, 7.833, 0.689], [8.926, 10.001, 0.299], [1.676, 7.822, 5.949], [1.299, 2.958, 1.647], [8.677, 1.015, 5.21], [8.607, 2.935, 0.311], [0.518, 5.634, 0.049], [2.12, 2.077, 5.068], [4.253, 3.822, 7.043], [0.403, 8.134, 8.959], [2.592, 5.745, 7.769], [5.302, 8.178, 4.982], [6.133, 8.396, 9.854], [3.682, 0.874, 6.949], [8.813, 4.75, 2.369], [9.504, 5.574, 7.173], [2.966, 4.855, 1.765], [5.653, 5.784, 9.864], [7.649, 6.092, 5.353], [0.248, 7.768, 1.487], [5.438, 6.235, 3.19], [0.236, 6.457, 3.703], [7.188, 3.18, 4.61], [0.826, 8.975, 3.702], [4.256, 5.898, 5.557], [4.803, 1.875, 4.825], [8.186, 6.989, 0.165], [2.918, 3.36, 9.553], [3.076, 7.401, 3.741], [1.14, 2.961, 7.383]], "Si": [[2.787, 3.36, 1.18], [9.822, 7.869, 3.042], [3.445, 1.199, 5.384], [3.32, 5.021, 6.507], [1.208, 3.169, 5.793], [2.144, 8.507, 4.538], [6.739, 6.892, 9.398], [9.823, 7.061, 0.113], [9.93, 9.766, 9.058], [4.459, 8.715, 9.676], [4.532, 6.94, 4.338], [7.872, 5.626, 6.918], [8.609, 2.417, 4.407], [5.097, 1.518, 0.631], [8.044, 0.496, 6.644], [8.115, 3.433, 1.772]]}}, "run_times": ["a learned potential's quench at 7 K/ps in LAMMPS, 4 melts to a run, 4 runs (398 to 401 atoms): 4,022 to 4,281 s each on 4 vCPUs (AMD EPYC).", "a learned potential's quench of 6 small cells in LAMMPS (78 atoms): 286 s on 4 vCPUs (AMD EPYC).", "r²SCAN relaxation, 6 runs (78 to 81 atoms): 30 to 51 s each on 16 vCPUs (Intel Xeon).", "r²SCAN single point, 6 runs (78 to 81 atoms): 6 to 12 s each on 16 vCPUs (AMD EPYC, Intel Xeon).", "HSE06 single point, 6 runs (78 to 81 atoms): 20 to 64 s each on 16 vCPUs (Intel Xeon)."]}